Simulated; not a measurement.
{"formula": "Mg2Ir3Si", "space_group": "Cmmm", "property": "Bader charges", "method": {"name": "r²SCAN, with Bader's analysis of the density", "program": "our DFT code", "known_error": "In our tests on over 100 crystals, our DFT code's and VASP's mean charges of an element differed by 0.01 e in the median, and by about 0.3 e at most, in perchlorates, where our DFT code's match a calculation with all the electrons."}, "notes": ["Sites are numbered by element in the order of the structure's list, and are given only where an element's atoms differ by 0.05 e or more.", "A Bader charge is not an oxidation state: in a salt it's usually smaller, and in an alloy it also counts how the atoms share the space.", "Our own script averages the atoms' charges, and gives any maximum of the density on a bond between two like atoms of a non-metal or metalloid to those atoms.", "Electrons between the atoms, as in an electride, count as an atom's unless the density has a maximum there.", "The values leave out spin–orbit coupling."], "values": {"mean_charges_e": {"Mg": 1.62, "Ir": -1.51, "Si": 1.28}, "charges_of_unlike_sites_e": {"Ir1": -1.08, "Ir2": -1.72}, "mean_basin_volumes_Å3": {"Mg": 4.7, "Ir": 21.8, "Si": 8.6}}, "structure": {"cell": {"a": 4.333, "b": 12.821, "c": 3}, "sites": [["Mg", "4i", 0, 0.3281, 0], ["Ir", "2c", 0.5, 0, 0.5], ["Ir", "4j", 0, 0.1522, 0.5], ["Si", "2a", 0, 0, 0]], "relaxed_in": "r²SCAN", "starting_structure": "a guess, made by putting other elements into another crystal's structure, and relaxing or resizing it with learned potentials"}, "ground_state": {"method": "r²SCAN", "program": "our DFT code", "energy_above_hull_meV_per_atom": 0, "magnetic_order": "none"}, "run_times": {"this_property": ["Our DFT code, r²SCAN single point with Bader charges (6 atoms, 1,080 k-points): 25 s on 4 vCPUs (AMD EPYC)."]}}